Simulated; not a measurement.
{"formula": "Fr2ZrI6", "space_group": "Fm-3m", "property": "band gap", "method": {"name": "HSE06, without phonons or spin–orbit coupling, but for the values that name the coupling", "program": "dft", "known_error": "In our tests on 150 semiconductors to which it gave 1 to 4 eV, HSE06 missed the measured gap by 0.3 eV on average, and was up to about 1 eV too narrow in ionic ones."}, "notes": ["The change that spin–orbit coupling makes to the gap is from HSE06 made self-consistent with it.", "In our tests on 16 gaps under 4 eV, HSE06 with the coupling was 0.2 eV narrower than measured on average, and it can be 1 eV narrower in an ionic crystal.", "The remaining notes are on the crystal's structure and ground state.", "Nearly all the compounds of Fr from which the hull is built are copies of like elements' compounds, so a missing competing phase is likelier than usual."], "values": {"band_gap_eV": 2.64, "gap_type": "indirect, but nearly direct", "valence_top_at": "Γ", "conduction_bottom_at": "X", "least_direct_gap_eV": 2.67, "least_direct_gap_at": "X", "band_gap_with_spin_orbit_eV": 2.41, "gap_type_with_spin_orbit": "indirect", "least_direct_gap_with_spin_orbit_eV": 2.45}, "structure": {"cell": {"a": 11.673}, "sites": [["Fr", "8c", 0.25, 0.25, 0.25], ["Zr", "4a", 0, 0, 0], ["I", "24e", 0.2457, 0, 0]], "relaxed_in": "r²SCAN+rVV10", "starting_structure": "a guess, made by putting other elements into another crystal's structure, with its cell estimated from like compounds, by learned potentials and a fit to DFT's volumes"}, "ground_state": {"method": "r²SCAN+rVV10", "program": "dft", "energy_above_hull_meV_per_atom": 0, "band_gap_eV": 2.04, "band_gap_with_spin_orbit_eV": 1.86, "magnetic_order": "none"}, "run_times": {"this_property": ["HSE06 single point with band energies (9 atoms, 3×3×3 k-mesh, bands at 3 k-points): 35 s on 32 vCPUs (Intel Xeon).", "HSE06 single point (9 atoms, 2×2×2 k-mesh): 5 s on 16 vCPUs (AMD EPYC).", "HSE06+SOC single point (9 atoms, 2×2×2 k-mesh): 2.8 min on 32 vCPUs (Intel Xeon).", "Together these used 1.8 vCPU-hours."]}}